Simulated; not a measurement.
{"formula": "RaSrTe2", "space_group": "R-3m", "property": "orbital make-up of the electronic states", "method": {"name": "r²SCAN+rVV10, with Löwdin's projections of the states", "program": "our DFT code", "known_error": "In our tests on 61 crystals, our DFT code and VASP agreed within 0.05 eV on a centre and 1 point on a share nine times in ten, but another choice of orbitals often changes a share by 10 to 60% of itself, and typically moves a centre by 0.1 eV, or by 0.3 for an early metal's d and 0.7 for a metal's p."}, "notes": ["Our DFT code projects the states on free atoms' orbitals, made orthogonal by Löwdin's method, and our own script averages over energy, so counts and shares are approximate.", "A shell's centre is the mean energy of the middle 80% of its filled states, over all its element's atoms, and its marks are the means around their 10% and 90% points. Its count includes its share of the bonds, so a formally empty shell has one too.", "Energies are from the valence-band top, and states are counted down to −17 eV. A shell may have gaps between its marks, so its centre is a mean and needn't be a level. Weight in a distant band can pull a mark far out, and the centre too.", "The shares of the highest filled and the lowest empty state are means over any states that are degenerate with them. Those within 0.3 eV can differ, since a flatter band nearby can outweigh that state.", "The rest of the states lies in shells that aren't named, such as most elements' outer s, or in no orbital, as between the atoms. Most metals' empty p shells aren't projected on, so their neighbours' counts and shares take in part of that weight.", "The empty d shells of Ra and Sr are projected on for the shares, and not for the counts.", "The d shells of Ra and Sr are wide enough to take in part of the neighbours' states, so their weight in the filled states can be too high.", "These states are calculated without spin–orbit coupling, which would split Te 5p.", "The remaining notes are on the crystal's structure and ground state.", "Nearly all the compounds of Ra from which the hull is built are copies of like elements' compounds, so a missing competing phase is likelier than usual.", "The gap in r²SCAN+rVV10 is typically 20 to 30% too narrow, by our tests.", "With spin–orbit coupling a gap in r²SCAN+rVV10 is usually too narrow, so it needn't be nearer the real one than the gap without."], "values": {"filled_shells": {"Te 5s": {"electrons_per_atom": 1.9, "centre_eV": -9.39, "lower_mark_eV": -10.6, "upper_mark_eV": -9.1}, "Te 5p": {"electrons_per_atom": 5.4, "centre_eV": -1.06, "lower_mark_eV": -1.9, "upper_mark_eV": -0.5}}, "shares_within_0.3_eV_of_the_valence_band_top_percent": {"Te 5p": 91, "Ra 6d": 4, "Sr 4d": 3, "the rest": 2}, "shares_within_0.3_eV_of_the_conduction_band_bottom_percent": {"Ra 6d": 57, "Sr 4d": 37, "Te 5p": 3, "the rest": 3}, "shares_of_the_highest_filled_state_percent": {"Te 5p": 97, "the rest": 3}, "shares_of_the_lowest_empty_state_percent": {"Ra 6d": 59, "Sr 4d": 39, "the rest": 2}}, "structure": {"cell": {"a": 4.9, "c": 24.118}, "sites": [["Ra", "3a", 0, 0, 0], ["Sr", "3b", 0, 0, 0.5], ["Te", "6c", 0, 0, 0.2432]], "relaxed_in": "r²SCAN+rVV10", "starting_structure": "a guess, made by putting other elements into another crystal's structure, with its cell estimated from like compounds, by learned potentials and a fit to DFT's volumes"}, "ground_state": {"method": "r²SCAN+rVV10", "program": "our DFT code", "energy_above_hull_meV_per_atom": 16, "magnetic_order": "none"}, "run_times": {"this_property": ["Our DFT code, r²SCAN+rVV10 single point with density of states, 2 runs (4 atoms, 6×6×6 k-mesh, 13×13×13 k-mesh for the density of states): 18 to 21 s each on 16 vCPUs (Intel Xeon).", "Of these, the runs added for the analysis of the shells (methods run: r²SCAN+rVV10) used 5.6 vCPU-minutes.", "Of these, the runs added for the analysis of the band edges (methods run: r²SCAN+rVV10) used 4.8 vCPU-minutes.", "A calculation may also rest on runs that weren't added for it."]}}